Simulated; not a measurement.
{"material": "Pm-3m RbAu(110) on P2₁/c HfO₂(10-1)", "family": "junctions of semiconductors and insulators", "design": {"substrate": "HfO2", "film": "RbAu", "fit": 1}, "method": "One abrupt interface between two stoichiometric slabs in vacuum, at 0 K, with the film strained to the substrate. Indices are on the axes of each space group's standard setting. Each crystal was relaxed beforehand in r²SCAN+rVV10 in VASP. The learned potential PET-MAD ranked its faces and endings, and with D3 chose the arrangement, and but for magnetic metals and some other magnets set the film's thinning and inner displacements and each slab's far face, which DFT holds as they are. r²SCAN+rVV10 in our DFT code (PAW, 480 eV, dipole correction) relaxed up to 6 Å on each side of the interface, and the same atoms of each slab alone, for up to three pairs of endings. The values are those of the pair with the highest work of separation less the cost of its two cuts, which is the potential's less what the bare slabs gain in DFT. Band edges are those of the unstrained bulk crystals in HSE06, plus any spin–orbit shift from r²SCAN in VASP, lined up by the atoms' potentials in each slab's middle, and followed to the interface along any field there.", "check_against_measurements": {"summary": "The valence offsets were compared with published measurements on 103 pairs, whatever face was measured, and the conduction offsets on 40, many of them derived from measured gaps. They were 0.91 and 0.93 eV off (root mean square). Half of the valence offsets were within 0.38 eV, but 19 missed by over 1 eV, and the worst by 3.9 eV. Sorted afterwards, those with a face that is said to be made neutral by a partly filled plane, or with a warning of a field, did no better than predicting no change, and those with a gap of over 6 eV were about 1.2 eV off. The work and the dipole are unchecked. About a fifth of the library was added after this comparison: most of its magnets, ordered alloys and semimetals, every crystal of over 24 atoms, and those with Pr, Nd or a noble gas.", "properties": {"valence offset": {"bar": "missed, with a mean error in a change of 0.92 eV, against a bar of 0.35 and 1.76 for predicting no change", "least_change_taken_as_resolved": "0.95 eV"}, "conduction offset": {"bar": "missed, with a mean error in a change of 0.70 eV, against a bar of 0.35 and 1.42 for predicting no change", "least_change_taken_as_resolved": "0.95 eV"}}}, "warnings": ["Nothing tests how far the two crystals would react in time, or whether this interface could be grown. Other faces, endings or oxygen contents can give very different values."], "caution": "Some of these results are doubtful; see the notes after them.", "substrate": {"formula": "HfO2", "space_group": "P2_1/c", "lattice_lengths_A": [5.093, 5.17, 5.267], "face": "(10-1)", "cells_in_the_ending": 1, "outer_planes_before_relaxing": "O, HfO at 0.7 Å, HfO at 1.1 Å, O₂ at 1.9 Å (the cut goes through a plane of O₂, and leaves it partly filled, with O)", "on_the_relaxed_bare_face": "each element's outermost atom lies at a depth of 0.0 Å for O and 1.0 Å for Hf", "hse06_gap_eV": 5.67, "r2scan_rvv10_gap_without_spin_orbit_coupling_eV": 4.57, "spin_orbit_coupling_included": true, "bare_ionisation_energy_eV": 7.58, "bare_electron_affinity_eV": 1.91}, "film": {"formula": "RbAu", "space_group": "Pm-3m", "lattice_lengths_A": [4.047, 4.047, 4.047], "face": "(110)", "cells_in_the_ending": 1, "outer_planes_before_relaxing": "RbAu, RbAu at 2.9 Å", "on_the_relaxed_bare_face": "each element's outermost atom lies at a depth of 0.0 Å for Rb and 0.2 Å for Au", "note": "The lattice lengths are the unstrained crystal's, and the bare levels the strained film's.", "hse06_gap_eV": 0.18, "r2scan_rvv10_gap_without_spin_orbit_coupling_eV": 0.38, "spin_orbit_coupling_included": true, "bare_ionisation_energy_eV": 2.84, "bare_electron_affinity_eV": 2.66}, "fit": "3 cells of RbAu(110) on 2 of HfO₂(10-1), with [1-11] along [101], in 69.3 Å² and 168 atoms; the film is strained by +4.3% and −4.4% in the plane and −0.1% along its normal", "values": {"valence_offset_eV": 3.6, "conduction_offset_eV": -1.88, "work_of_separation_J_per_m2": 0.87, "shortest_distance_across_A": 2.63, "interface_dipole_eV": -1.13, "alignment": "straddling (type I), with the lower conduction edge in RbAu and the higher valence edge in RbAu"}, "standard_errors": {}, "definitions": {"valence_offset_eV": "The film's valence edge less the substrate's.", "conduction_offset_eV": "The film's conduction edge less the substrate's.", "work_of_separation_J_per_m2": "The energy to part the interface into two relaxed slabs, with the film still strained.", "shortest_distance_across_A": "The shortest distance between an atom of the substrate and one of the film.", "interface_dipole_eV": "How far joining raises the film's levels against the substrate's, from where a common vacuum level puts them."}, "search": ["the learned potential PET-MAD, with D3's dispersion, relaxed 32 placings, and has a work of separation of 0.93 J/m² for this one", "HfO₂ ends, before relaxing and in one cell of its face, in O, HfO at 0.7 Å, HfO at 1.1 Å, O₂ at 1.9 Å (the cut goes through a plane of O₂, and leaves it partly filled, with O)", "RbAu ends, before relaxing and in one cell of its face, in RbAu, RbAu at 2.9 Å"], "other_endings": [], "bonding": "shortest distance across 2.63 Å (Rb–O, the film's atom first); contacts within 1.17 times their covalent radii and 0.7 Å of both atoms' shortest: Rb–O 7.2 per nm² at 2.63–2.88 Å, Au–Hf 2.9 per nm² at 2.76–2.85 Å", "structure": {"cell_A": [[0.0, 6.701, 0.0], [-10.341, 0.0, 0.0], [0.0, 0.0, 56.0]], "symbols": "O Hf O O Hf O O Hf O O Hf O O Hf O O Hf O O Hf O O Hf O O Hf O O Hf O O Hf O O Hf O O Hf O O Hf O O Hf O O Hf O O Hf O O Hf O O Hf O O Hf O O Hf O O Hf O O Hf O O Hf O O Hf O O Hf O O Hf O O Hf O O Hf O O Hf O O Hf O O Hf O O Hf O O Hf O O Hf O O Hf O O Hf O O Hf O O Hf O O Hf O Rb Au Rb Au Rb Au Rb Au Rb Au Rb Au Rb Au Rb Au Rb Au Rb Au Rb Au Rb Au Rb Au Rb Au Rb Au Rb Au Rb Au Rb Au Rb Au Rb Au Rb Au Rb Au Rb Au Rb Au", "substrate_atoms": 120, "positions_from_the_learned_potential_A": [[-0.41, 5.87, 7.01], [-0.17, 0.94, 7.95], [-1.22, 2.89, 7.92], [-3.94, 2.55, 8.13], [-5.08, 4.4, 8.32], [-4.2, 6.37, 8.97], [-1.67, 0.72, 9.18], [-2.43, 2.69, 9.62], [-1.32, 4.68, 9.82], [-3.84, 4.21, 10.16], [-2.79, 6.15, 10.37], [-3.46, 1.39, 10.9], [-0.88, 2.51, 11.09], [-0.22, 4.4, 11.73], [-1.24, 6.39, 11.89], [-3.92, 5.92, 12.16], [-4.96, 1.22, 12.26], [-4.32, 3.14, 12.93], [-1.74, 4.24, 13.09], [-2.37, 6.17, 13.72], [-1.33, 1.45, 13.86], [-3.84, 0.97, 14.13], [-2.8, 2.94, 14.27], [-3.43, 4.88, 14.9], [-0.85, 5.98, 15.06], [-0.21, 1.21, 15.7], [-1.25, 3.19, 15.84], [-3.92, 2.71, 16.1], [-4.96, 4.68, 16.24], [-4.32, 6.62, 16.87], [-1.74, 1.02, 17.04], [-2.37, 2.96, 17.67], [-1.33, 4.93, 17.81], [-3.84, 4.45, 18.07], [-2.8, 6.43, 18.21], [-3.43, 1.66, 18.85], [-0.85, 2.76, 19.01], [-0.21, 4.7, 19.65], [-1.25, 6.67, 19.79], [-3.92, 6.19, 20.05], [-4.96, 1.47, 20.19], [-4.32, 3.4, 20.82], [-1.74, 4.5, 20.99], [-2.38, 6.43, 21.63], [-1.33, 1.7, 21.78], [-3.84, 1.24, 22.04], [-2.8, 3.23, 22.15], [-3.47, 5.12, 22.81], [-0.91, 6.26, 23.09], [-0.21, 1.48, 23.59], [-1.24, 3.41, 23.75], [-3.89, 2.95, 24.06], [-4.98, 4.97, 24.25], [-4.18, 0.2, 24.76], [-1.51, 1.29, 25.15], [-2.49, 3.24, 25.52], [-1.35, 5.04, 25.78], [-3.83, 4.73, 25.99], [-2.73, 6.66, 26.1], [-3.11, 1.91, 26.92], [-5.58, 5.87, 7.01], [-5.34, 0.94, 7.95], [-6.39, 2.89, 7.92], [-9.11, 2.55, 8.13], [-10.25, 4.4, 8.32], [-9.37, 6.37, 8.97], [-6.84, 0.72, 9.18], [-7.6, 2.69, 9.62], [-6.49, 4.68, 9.82], [-9.01, 4.21, 10.16], [-7.96, 6.15, 10.37], [-8.63, 1.39, 10.9], [-6.05, 2.51, 11.09], [-5.39, 4.4, 11.73], [-6.41, 6.39, 11.89], [-9.09, 5.92, 12.16], [-10.13, 1.22, 12.26], [-9.49, 3.14, 12.93], [-6.91, 4.24, 13.09], [-7.54, 6.17, 13.72], [-6.5, 1.45, 13.86], [-9.01, 0.97, 14.13], [-7.97, 2.94, 14.27], [-8.6, 4.88, 14.9], [-6.02, 5.98, 15.06], [-5.38, 1.21, 15.7], [-6.42, 3.19, 15.84], [-9.09, 2.71, 16.1], [-10.13, 4.68, 16.24], [-9.49, 6.62, 16.87], [-6.91, 1.02, 17.04], [-7.54, 2.96, 17.67], [-6.5, 4.93, 17.81], [-9.01, 4.45, 18.07], [-7.97, 6.43, 18.21], [-8.6, 1.66, 18.85], [-6.02, 2.76, 19.01], [-5.38, 4.7, 19.65], [-6.42, 6.67, 19.79], [-9.09, 6.19, 20.05], [-10.13, 1.47, 20.19], [-9.49, 3.4, 20.82], [-6.91, 4.5, 20.99], [-7.56, 6.43, 21.63], [-6.51, 1.69, 21.78], [-9.01, 1.23, 22.04], [-7.97, 3.23, 22.14], [-8.64, 5.13, 22.81], [-6.07, 6.26, 23.08], [-5.37, 1.47, 23.58], [-6.39, 3.42, 23.71], [-9.07, 2.97, 24.04], [-10.15, 4.98, 24.27], [-9.38, 0.23, 24.79], [-6.65, 1.31, 25.15], [-7.64, 3.27, 25.47], [-6.51, 5.07, 25.77], [-8.98, 4.76, 25.97], [-7.9, 0.02, 26.13], [-8.25, 2.02, 26.88], [-8.4, 2.07, 48.99], [-1.5, 0.95, 48.76], [-10.13, 6.53, 46.03], [-10.13, 3.18, 46.14], [-8.41, 2.05, 43.25], [-1.51, 0.94, 43.25], [-10.13, 6.52, 40.39], [-10.13, 3.17, 40.39], [-8.41, 2.05, 37.54], [-1.51, 0.94, 37.54], [-10.13, 6.52, 34.68], [-10.13, 3.17, 34.68], [-8.19, 2.13, 31.77], [-1.11, 1.35, 32.16], [-9.95, 3.64, 28.24], [-0.02, 0.14, 29.93], [-1.51, 4.3, 48.99], [-4.95, 3.19, 48.76], [-3.24, 2.06, 46.03], [-3.23, 5.41, 46.14], [-1.51, 4.29, 43.25], [-4.96, 3.17, 43.25], [-3.24, 2.05, 40.39], [-3.24, 5.4, 40.39], [-1.51, 4.29, 37.54], [-4.96, 3.17, 37.54], [-3.24, 2.05, 34.68], [-3.24, 5.4, 34.68], [-1.45, 4.62, 32.03], [-4.87, 3.26, 31.84], [-2.75, 2.25, 29.48], [-2.38, 5.82, 28.81], [-4.96, 6.53, 48.99], [-8.4, 5.42, 48.76], [-6.68, 4.29, 46.03], [-6.68, 0.95, 46.14], [-4.96, 6.52, 43.25], [-8.41, 5.4, 43.25], [-6.68, 4.29, 40.39], [-6.68, 0.94, 40.39], [-4.96, 6.52, 37.54], [-8.41, 5.4, 37.54], [-6.68, 4.29, 34.68], [-6.68, 0.94, 34.68], [-5.01, 6.55, 31.63], [-8.41, 5.46, 31.54], [-5.42, 4.02, 28.16], [-7.87, 6.32, 28.89]], "relaxed_positions_A": [[-0.41, 5.87, 7.01], [-0.17, 0.94, 7.95], [-1.22, 2.89, 7.92], [-3.94, 2.55, 8.13], [-5.08, 4.4, 8.32], [-4.2, 6.37, 8.97], [-1.67, 0.72, 9.18], [-2.43, 2.69, 9.62], [-1.32, 4.68, 9.82], [-3.84, 4.21, 10.16], [-2.79, 6.15, 10.37], [-3.46, 1.39, 10.9], [-0.88, 2.51, 11.09], [-0.22, 4.4, 11.73], [-1.24, 6.39, 11.89], [-3.92, 5.92, 12.16], [-4.96, 1.22, 12.26], [-4.32, 3.14, 12.93], [-1.74, 4.24, 13.09], [-2.37, 6.17, 13.72], [-1.33, 1.45, 13.86], [-3.84, 0.97, 14.13], [-2.8, 2.94, 14.27], [-3.43, 4.88, 14.9], [-0.85, 5.98, 15.06], [-0.21, 1.21, 15.7], [-1.25, 3.19, 15.84], [-3.92, 2.71, 16.1], [-4.96, 4.68, 16.24], [-4.32, 6.62, 16.87], [-1.74, 1.02, 17.04], [-2.37, 2.96, 17.67], [-1.33, 4.93, 17.81], [-3.84, 4.45, 18.07], [-2.8, 6.43, 18.21], [-3.43, 1.66, 18.85], [-0.85, 2.76, 19.01], [-0.21, 4.7, 19.65], [-1.25, 6.67, 19.79], [-3.92, 6.19, 20.05], [-4.96, 1.47, 20.19], [-4.32, 3.4, 20.82], [-1.74, 4.5, 20.99], [-2.38, 6.43, 21.65], [-1.33, 1.7, 21.76], [-3.83, 1.24, 22.03], [-2.79, 3.23, 22.16], [-3.45, 5.13, 22.81], [-0.88, 6.26, 23.04], [-0.21, 1.48, 23.6], [-1.24, 3.42, 23.74], [-3.89, 2.96, 24.04], [-4.99, 4.97, 24.25], [-4.21, 0.22, 24.76], [-1.57, 1.27, 25.08], [-2.49, 3.24, 25.51], [-1.36, 5.06, 25.76], [-3.83, 4.73, 25.96], [-2.75, 6.66, 26.1], [-3.1, 1.9, 26.9], [-5.58, 5.87, 7.01], [-5.34, 0.94, 7.95], [-6.39, 2.89, 7.92], [-9.11, 2.55, 8.13], [-10.25, 4.4, 8.32], [-9.37, 6.37, 8.97], [-6.84, 0.72, 9.18], [-7.6, 2.69, 9.62], [-6.49, 4.68, 9.82], [-9.01, 4.21, 10.16], [-7.96, 6.15, 10.37], [-8.63, 1.39, 10.9], [-6.05, 2.51, 11.09], [-5.39, 4.4, 11.73], [-6.41, 6.39, 11.89], [-9.09, 5.92, 12.16], [-10.13, 1.22, 12.26], [-9.49, 3.14, 12.93], [-6.91, 4.24, 13.09], [-7.54, 6.17, 13.72], [-6.5, 1.45, 13.86], [-9.01, 0.97, 14.13], [-7.97, 2.94, 14.27], [-8.6, 4.88, 14.9], [-6.02, 5.98, 15.06], [-5.38, 1.21, 15.7], [-6.42, 3.19, 15.84], [-9.09, 2.71, 16.1], [-10.13, 4.68, 16.24], [-9.49, 6.62, 16.87], [-6.91, 1.02, 17.04], [-7.54, 2.96, 17.67], [-6.5, 4.93, 17.81], [-9.01, 4.45, 18.07], [-7.97, 6.43, 18.21], [-8.6, 1.66, 18.85], [-6.02, 2.76, 19.01], [-5.38, 4.7, 19.65], [-6.42, 6.67, 19.79], [-9.09, 6.19, 20.05], [-10.13, 1.47, 20.19], [-9.49, 3.4, 20.82], [-6.91, 4.5, 20.99], [-7.55, 6.43, 21.65], [-6.51, 1.7, 21.76], [-9.0, 1.24, 22.03], [-7.97, 3.23, 22.15], [-8.62, 5.14, 22.82], [-6.04, 6.26, 23.02], [-5.37, 1.47, 23.58], [-6.39, 3.43, 23.7], [-9.08, 2.98, 24.03], [-10.16, 4.99, 24.28], [-9.4, 0.24, 24.8], [-6.71, 1.3, 25.07], [-7.65, 3.28, 25.47], [-6.51, 5.1, 25.73], [-8.97, 4.76, 25.98], [-7.9, 0.03, 26.14], [-8.22, 2.03, 26.87], [-8.44, 2.08, 48.98], [-1.54, 0.97, 48.75], [-10.16, 6.54, 46.03], [-10.16, 3.19, 46.14], [-8.44, 2.07, 43.25], [-1.55, 0.95, 43.25], [-10.17, 6.54, 40.39], [-10.17, 3.18, 40.39], [-8.44, 2.07, 37.53], [-1.55, 0.95, 37.53], [-10.17, 6.54, 34.67], [-10.17, 3.18, 34.67], [-8.23, 2.12, 31.79], [-1.18, 1.38, 32.13], [-9.91, 3.65, 28.33], [-0.03, 0.17, 29.86], [-1.54, 4.32, 48.98], [-4.99, 3.2, 48.75], [-3.27, 2.07, 46.03], [-3.27, 5.43, 46.14], [-1.55, 4.3, 43.25], [-5.0, 3.18, 43.25], [-3.27, 2.07, 40.39], [-3.27, 5.42, 40.39], [-1.55, 4.3, 37.53], [-5.0, 3.18, 37.53], [-3.27, 2.07, 34.67], [-3.27, 5.42, 34.67], [-1.49, 4.67, 32.02], [-4.93, 3.24, 31.83], [-2.8, 2.27, 29.49], [-2.39, 5.86, 28.81], [-4.99, 6.55, 48.98], [-8.43, 5.44, 48.75], [-6.72, 4.31, 46.03], [-6.72, 0.96, 46.14], [-5.0, 6.54, 43.25], [-8.44, 5.42, 43.25], [-6.72, 4.3, 40.39], [-6.72, 0.95, 40.39], [-5.0, 6.54, 37.53], [-8.44, 5.42, 37.53], [-6.72, 4.3, 34.67], [-6.72, 0.95, 34.67], [-5.06, 6.54, 31.67], [-8.44, 5.45, 31.48], [-5.41, 4.07, 28.19], [-7.84, 6.34, 28.87]], "largest_force_eV_per_A": 0.01}, "notes_on_the_results": {"warnings": ["HfO₂'s bare levels, and so the dipole, are those of its partly filled plane, and may be far from a real surface's. So may the line-up, where the crystals hardly bond.", "The joined cell has rearranged, moving an atom of Au in RbAu by 3.2 Å, and another search could end elsewhere.", "The crystals have begun to react or mix, and the values include that. These atoms have lost at least half of their shortest bonds to their own crystal, and are bonded to the other: 1 Rb of RbAu (from Au to O)."]}, "run_times": ["structure search with the learned potential PET-MAD and D3 (168 atoms): 465 s on 16 vCPUs (AMD EPYC).", "r²SCAN+rVV10 potentials and edges of a bulk crystal in our DFT code, 2 runs (2 to 12 atoms): 3 to 13 s each on 16 vCPUs (AMD EPYC).", "HSE06 band edges of a bulk crystal in our DFT code, 2 runs (2 to 12 atoms): 4 to 9 s each on 16 vCPUs (AMD EPYC).", "r²SCAN+rVV10 relaxation of a slab in our DFT code, 3 runs (48 to 168 atoms): 50 to 2,417 s each on 16 vCPUs (Intel Xeon).", "r²SCAN+rVV10 single point of a slab in our DFT code, 3 runs (48 to 168 atoms): 38 to 337 s each on 16 vCPUs (Intel Xeon)."]}